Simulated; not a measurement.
{"material": "I-42m Ag₂BaGeS₄(001) on Pm-3m CsPbF₃(100)", "family": "junctions of semiconductors and insulators", "design": {"substrate": "CsPbF3", "film": "Ag2BaGeS4", "fit": 1}, "method": "One abrupt interface between two stoichiometric slabs in vacuum, at 0 K, with the film strained to the substrate. Indices are on the axes of each space group's standard setting. Each crystal was relaxed beforehand in r²SCAN+rVV10 in VASP. The learned potential PET-MAD ranked its faces and endings, and with D3 chose the arrangement, and but for magnetic metals and some other magnets set the film's thinning and inner displacements and each slab's far face, which DFT holds as they are. r²SCAN+rVV10 in our DFT code (PAW, 480 eV, dipole correction) relaxed up to 6 Å on each side of the interface, and the same atoms of each slab alone, for up to three pairs of endings. The values are those of the pair with the highest work of separation less the cost of its two cuts, which is the potential's less what the bare slabs gain in DFT. Band edges are those of the unstrained bulk crystals in HSE06, plus any spin–orbit shift, lined up by the atoms' potentials in each slab's middle, and followed to the interface along any field there. The spin–orbit shifts of CsPbF₃ are HSE06's own, on that build. They're how far the whole zone's edges move, against the mean potential, when the coupling is turned on. The spin–orbit shifts of Ag₂BaGeS₄ are from r²SCAN in VASP. For Ag₂BaGeS₄, VASP's first run ended with a residual of over 0.02 in its density, so the shifts are a second's, which left the kinetic energy's density unmixed.", "check_against_measurements": {"summary": "The valence offsets were compared with published measurements on 103 pairs, whatever face was measured, and the conduction offsets on 40, many of them derived from measured gaps. They were 0.91 and 0.93 eV off (root mean square). Half of the valence offsets were within 0.38 eV, but 19 missed by over 1 eV, and the worst by 3.9 eV. Sorted afterwards, those with a face that is said to be made neutral by a partly filled plane, or with a warning of a field, did no better than predicting no change, and those with a gap of over 6 eV were about 1.2 eV off. The work and the dipole are unchecked. About a fifth of the library was added after this comparison: most of its magnets, ordered alloys and semimetals, every crystal of over 24 atoms, and those with Pr, Nd or a noble gas.", "properties": {"valence offset": {"bar": "missed, with a mean error in a change of 0.92 eV, against a bar of 0.35 and 1.76 for predicting no change", "least_change_taken_as_resolved": "0.95 eV"}, "conduction offset": {"bar": "missed, with a mean error in a change of 0.70 eV, against a bar of 0.35 and 1.42 for predicting no change", "least_change_taken_as_resolved": "0.95 eV"}}}, "known_limit": "Our DFT code often warns that a k-mesh, which is shifted off Γ, lacks the crystal's symmetry. For 107 bulk crystals with that warning, the HSE06 gaps were within 0.1 eV of VASP's. Its effect on the slabs is untested.", "warnings": ["Nothing tests how far the two crystals would react in time, or whether this interface could be grown. Other faces, endings or oxygen contents can give very different values."], "caution": "Some of these results are doubtful; see the notes after them.", "substrate": {"formula": "CsPbF3", "space_group": "Pm-3m", "lattice_lengths_A": [4.801, 4.801, 4.801], "face": "(100)", "cells_in_the_ending": 1, "outer_planes_before_relaxing": "PbF₂, CsF at 2.4 Å", "on_the_relaxed_bare_face": "each element's outermost atom lies at a depth of 0.0 Å for Pb, 0.4 Å for F and 2.3 Å for Cs", "hse06_gap_eV": 2.59, "r2scan_rvv10_gap_without_spin_orbit_coupling_eV": 3.04, "spin_orbit_coupling_included": true, "bare_ionisation_energy_eV": 4.74, "bare_electron_affinity_eV": 2.15}, "film": {"formula": "Ag2BaGeS4", "space_group": "I-42m", "lattice_lengths_A": [6.813, 6.813, 8.001], "face": "(001)", "cells_in_the_ending": 1, "outer_planes_before_relaxing": "Ag, S₂ at 0.7 Å, BaGe at 2.0 Å (the cut goes through a plane of Ag₂, and leaves it partly filled, with Ag)", "on_the_relaxed_bare_face": "each element's outermost atom lies at a depth of 0.0 Å for S, 0.1 Å for Ag, 1.2 Å for Ge and 1.4 Å for Ba", "note": "The lattice lengths are the unstrained crystal's, and the bare levels the strained film's.", "hse06_gap_eV": 1.63, "r2scan_rvv10_gap_without_spin_orbit_coupling_eV": 0.98, "spin_orbit_coupling_included": true, "bare_ionisation_energy_eV": 5.41, "bare_electron_affinity_eV": 3.78}, "fit": "1 cell of Ag₂BaGeS₄(001) on 2 of CsPbF₃(100), with [010] along [011], in 46.1 Å² and 88 atoms; the film is strained by −0.3% and −0.3% in the plane and +0.6% along its normal", "values": {"valence_offset_eV": 0.84, "conduction_offset_eV": -0.12, "work_of_separation_J_per_m2": 0.46, "shortest_distance_across_A": 2.57, "interface_dipole_eV": 1.5, "alignment": "between types I and II, as the two conduction edges are nearly level"}, "standard_errors": {}, "definitions": {"valence_offset_eV": "The film's valence edge less the substrate's.", "conduction_offset_eV": "The film's conduction edge less the substrate's.", "work_of_separation_J_per_m2": "The energy to part the interface into two relaxed slabs, with the film still strained.", "shortest_distance_across_A": "The shortest distance between an atom of the substrate and one of the film.", "interface_dipole_eV": "How far joining raises the film's levels against the substrate's, from where a common vacuum level puts them."}, "search": ["the learned potential PET-MAD, with D3's dispersion, relaxed 32 placings of 2 pairs of endings, and has a work of separation of 0.42 J/m² for this one", "CsPbF₃ ends, before relaxing and in one cell of its face, in PbF₂, CsF at 2.4 Å", "Ag₂BaGeS₄ ends, before relaxing and in one cell of its face, in Ag, S₂ at 0.7 Å, BaGe at 2.0 Å (the cut goes through a plane of Ag₂, and leaves it partly filled, with Ag)"], "other_endings": ["in the same DFT with CsPbF₃ ending in CsF, PbF₂ at 2.4 Å, which ranks 0.17 J/m² behind: valence offset −0.26 eV, conduction offset −1.22 eV, dipole +1.42 eV and work of separation 0.28 J/m², with a bare ionisation energy of 3.72 eV for CsPbF₃ and Ag–F nearest across (its joined cell's furthest atom, of F, moved 0.94 Å)"], "bonding": "shortest distance across 2.57 Å (Ba–F, the film's atom first); contacts within 1.17 times their covalent radii and 0.7 Å of both atoms' shortest: Ba–F 2.2 per nm² at 2.57 Å, Ag–Pb 4.3 per nm² at 3.28–3.29 Å", "structure": {"cell_A": [[4.801, 4.801, 0.0], [-4.801, 4.801, 0.0], [0.0, 0.0, 56.0]], "symbols": "Cs F Pb F F Cs F Pb F F Cs F Pb F F Cs F Pb F F Cs F Pb F F Cs F Pb F F Cs F Pb F F Cs F Pb F F Ag S S Ba Ge S S Ag Ag S S Ba Ge S S Ag Ag S S Ba Ge S S Ag Ag S S Ba Ge S S Ag Ag S S Ba Ge S S Ag Ag S S Ba Ge S S Ag", "substrate_atoms": 40, "positions_from_the_learned_potential_A": [[-4.78, 4.8, 7.43], [2.38, 2.4, 7.26], [-2.37, 7.22, 9.56], [0.06, 2.37, 9.45], [-2.46, 4.82, 9.46], [0.0, 0.0, 12.1], [2.4, 2.4, 12.1], [2.4, 2.4, 14.5], [0.0, 2.4, 14.5], [-2.4, 4.8, 14.5], [0.0, 0.0, 16.91], [2.4, 2.4, 16.91], [2.4, 2.4, 19.31], [0.0, 2.4, 19.31], [-2.4, 4.8, 19.31], [0.05, 0.11, 21.62], [2.05, 2.4, 21.8], [-2.2, 7.24, 23.97], [-0.18, 2.35, 24.74], [-2.39, 4.82, 23.48], [0.02, 4.8, 7.43], [2.38, 7.2, 7.26], [-2.37, 2.42, 9.56], [0.06, 7.17, 9.45], [2.35, 4.82, 9.46], [0.0, 4.8, 12.1], [-2.4, 2.4, 12.1], [-2.4, 2.4, 14.5], [-0.0, 7.2, 14.5], [2.4, 4.8, 14.5], [0.0, 4.8, 16.91], [-2.4, 2.4, 16.91], [-2.4, 2.4, 19.31], [-0.0, 7.2, 19.31], [2.4, 4.8, 19.31], [-0.03, 4.66, 21.61], [-2.08, 2.38, 21.8], [2.22, 7.09, 23.99], [-0.07, 7.18, 23.08], [2.42, 4.79, 23.42], [2.38, 4.78, 48.64], [-1.89, 2.3, 48.74], [1.87, 2.47, 48.73], [-0.02, 7.17, 47.29], [-0.02, 2.38, 47.56], [-0.06, 4.17, 46.22], [0.03, 0.56, 46.24], [-2.42, 4.77, 45.41], [2.39, 4.77, 45.53], [-1.85, 7.19, 44.63], [1.82, 7.15, 44.64], [-0.01, 2.36, 43.4], [-0.01, 7.17, 43.4], [-0.01, 8.99, 42.15], [-0.01, 5.34, 42.15], [2.39, 4.77, 41.39], [-2.41, 4.77, 41.39], [-1.84, 2.37, 40.63], [1.81, 2.36, 40.64], [-0.01, 7.17, 39.38], [-0.01, 2.36, 39.38], [-0.01, 4.19, 38.12], [-0.01, 0.54, 38.13], [-2.41, 4.77, 37.37], [2.39, 4.77, 37.37], [-1.84, 7.17, 36.61], [1.81, 7.16, 36.61], [-0.01, 2.36, 35.36], [-0.01, 7.17, 35.35], [-0.01, 8.99, 34.1], [-0.01, 5.34, 34.1], [2.39, 4.77, 33.34], [-2.41, 4.77, 33.34], [-1.84, 2.37, 32.59], [1.81, 2.36, 32.59], [-0.01, 7.17, 31.33], [-0.01, 2.36, 31.33], [-0.02, 4.2, 30.09], [0.0, 0.53, 30.09], [-2.42, 4.77, 29.21], [2.39, 4.77, 29.46], [-1.85, 7.21, 28.55], [1.82, 7.13, 28.54], [-0.01, 2.37, 27.3], [-0.02, 7.17, 27.29], [0.03, 9.0, 26.05], [-0.07, 5.34, 26.05], [-2.42, 4.77, 26.12]], "relaxed_positions_A": [[-4.78, 4.8, 7.43], [2.38, 2.4, 7.26], [-2.37, 7.22, 9.56], [0.06, 2.37, 9.45], [-2.46, 4.82, 9.46], [0.0, 0.0, 12.1], [2.4, 2.4, 12.1], [2.4, 2.4, 14.5], [0.0, 2.4, 14.5], [-2.4, 4.8, 14.5], [0.0, 0.0, 16.91], [2.4, 2.4, 16.91], [2.4, 2.4, 19.31], [0.0, 2.4, 19.31], [-2.4, 4.8, 19.31], [0.05, 0.11, 21.62], [2.05, 2.4, 21.8], [-2.2, 7.24, 23.97], [-0.18, 2.35, 24.74], [-2.39, 4.82, 23.48], [0.02, 4.8, 7.43], [2.38, 7.2, 7.26], [-2.37, 2.42, 9.56], [0.06, 7.17, 9.45], [2.35, 4.82, 9.46], [0.0, 4.8, 12.1], [-2.4, 2.4, 12.1], [-2.4, 2.4, 14.5], [0.0, 7.2, 14.5], [2.4, 4.8, 14.5], [0.0, 4.8, 16.91], [-2.4, 2.4, 16.91], [-2.4, 2.4, 19.31], [0.0, 7.2, 19.31], [2.4, 4.8, 19.31], [-0.03, 4.66, 21.61], [-2.08, 2.38, 21.8], [2.22, 7.09, 23.99], [-0.07, 7.18, 23.08], [2.42, 4.79, 23.42], [2.38, 4.78, 48.64], [-1.89, 2.3, 48.74], [1.87, 2.47, 48.73], [-0.02, 7.17, 47.29], [-0.02, 2.38, 47.56], [-0.06, 4.17, 46.22], [0.03, 0.56, 46.24], [-2.42, 4.77, 45.41], [2.39, 4.77, 45.53], [-1.85, 7.19, 44.63], [1.82, 7.15, 44.64], [-0.01, 2.36, 43.4], [-0.01, 7.17, 43.4], [-0.01, 8.99, 42.15], [-0.01, 5.34, 42.15], [2.39, 4.77, 41.39], [-2.41, 4.77, 41.39], [-1.84, 2.37, 40.63], [1.81, 2.36, 40.64], [-0.01, 7.17, 39.38], [-0.01, 2.36, 39.38], [-0.01, 4.19, 38.12], [-0.01, 0.54, 38.13], [-2.41, 4.77, 37.37], [2.39, 4.77, 37.37], [-1.84, 7.17, 36.61], [1.81, 7.16, 36.61], [-0.01, 2.36, 35.36], [-0.01, 7.17, 35.35], [-0.01, 8.99, 34.1], [-0.01, 5.34, 34.1], [2.39, 4.77, 33.34], [-2.41, 4.77, 33.34], [-1.84, 2.37, 32.59], [1.81, 2.36, 32.59], [-0.01, 7.17, 31.33], [-0.01, 2.36, 31.33], [-0.02, 4.2, 30.09], [0.0, 0.53, 30.09], [-2.42, 4.77, 29.21], [2.39, 4.77, 29.46], [-1.85, 7.21, 28.55], [1.82, 7.13, 28.54], [-0.01, 2.37, 27.3], [-0.02, 7.17, 27.29], [0.03, 9.0, 26.05], [-0.07, 5.34, 26.05], [-2.42, 4.77, 26.12]], "largest_force_eV_per_A": 0.076}, "notes_on_the_results": {"warnings": ["The slab of CsPbF₃ carries a field, by which its levels are put 0.13 eV higher at the interface than in its middle. The values are less sure for that.", "Ag₂BaGeS₄'s bare levels, and so the dipole, are those of its partly filled plane, and may be far from a real surface's. So may the line-up, where the crystals hardly bond.", "The comparison with measurements had no search of the whole zone, and took every spin–orbit shift from r²SCAN, so it doesn't test how the edges of CsPbF₃ are found here."]}, "run_times": ["structure search with the learned potential PET-MAD and D3 (88 atoms): 181 s on 16 vCPUs (AMD EPYC).", "r²SCAN+rVV10 potentials and edges of a bulk crystal in our DFT code, 2 runs (5 to 8 atoms): 5 s each on 16 vCPUs (AMD EPYC).", "HSE06 band edges of a bulk crystal in our DFT code, 2 runs (5 to 8 atoms): 5 to 12 s each on 16 vCPUs (AMD EPYC).", "r²SCAN+rVV10 relaxation of a slab in our DFT code, 5 runs (40 to 88 atoms): 56 to 1,028 s each on 16 vCPUs (Intel Xeon).", "r²SCAN+rVV10 single point of a slab in our DFT code, 5 runs (40 to 88 atoms): 29 to 253 s each on 16 vCPUs (Intel Xeon).", "HSE06 band edges of CsPbF₃, at listed points and over the zone, in our DFT code (5 atoms): 9 s on 16 vCPUs (AMD EPYC).", "HSE06 band edges of CsPbF₃ over the zone, without and with spin–orbit coupling, each started from r²SCAN, in our DFT code (5 atoms): 24 s on 16 vCPUs (Intel Xeon).", "HSE06 band edges of Ag₂BaGeS₄, at listed points and over the zone, in our DFT code (8 atoms): 15 s on 16 vCPUs (AMD EPYC)."]}